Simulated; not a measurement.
{"formula": "BaTiIr", "space_group": "P4/nmm", "property": "Bader charges", "method": {"name": "r²SCAN, with Bader's analysis of the density", "program": "our DFT code", "known_error": "In our tests on over 100 crystals, our DFT code's and VASP's mean charges of an element differed by 0.01 e in the median, and by about 0.3 e at most, in perchlorates, where our DFT code's match a calculation with all the electrons."}, "notes": ["A Bader charge is not an oxidation state: in a salt it's usually smaller, and in an alloy it also counts how the atoms share the space.", "Our own script averages the atoms' charges, and gives any maximum of the density on a bond between two like atoms of a non-metal or metalloid to those atoms.", "Electrons between the atoms, as in an electride, count as an atom's unless the density has a maximum there.", "The values leave out spin–orbit coupling."], "caution": "The crystal's structure or ground state is in some doubt; see the notes after the results.", "values": {"mean_charges_e": {"Ba": 1.04, "Ti": 1.36, "Ir": -2.4}, "mean_basin_volumes_Å3": {"Ba": 38.3, "Ti": 11.1, "Ir": 40.7}}, "structure": {"origin_choice": 2, "cell": {"a": 4.313, "c": 9.689}, "sites": [["Ba", "2c", 0.25, 0.25, 0.3036], ["Ti", "2a", 0.75, 0.25, 0], ["Ir", "2c", 0.25, 0.25, 0.8657]], "relaxed_in": "r²SCAN", "starting_structure": "a guess, made by putting other elements into a known structure and scaling its cell"}, "ground_state": {"method": "r²SCAN", "program": "our DFT code", "energy_above_hull_meV_per_atom": 101, "magnetic_order": "none"}, "notes_on_the_results": {"notes": ["The remaining notes are on the crystal's structure and ground state.", "The crystal's relaxation moved far from the starting structure.", "Spin–orbit coupling takes the ground state's density of states at the Fermi level from 0.91 to 1.26 per eV per atom. So large a change may come from a sharp peak, and is then unreliable."]}, "run_times": {"this_property": ["Our DFT code, r²SCAN single point with Bader charges (6 atoms, 486 k-points): 35 s on 4 vCPUs (Intel Xeon)."]}}